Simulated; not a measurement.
{"material": "Pm-3m NbIr₃(111) on P3₂21 SiO₂(10-10)", "family": "metals on semiconductors and insulators", "design": {"substrate": "SiO2", "film": "NbIr3", "fit": 1}, "method": "One abrupt interface between two stoichiometric slabs in vacuum, at 0 K, with the film strained to the substrate. Indices are on the axes of each space group's standard setting. Each crystal was relaxed beforehand in r²SCAN+rVV10 in VASP. The learned potential PET-MAD ranked its faces and endings, and with D3 chose the arrangement, and but for magnetic metals and some other magnets set the film's thinning and inner displacements and each slab's far face, which DFT holds as they are. r²SCAN+rVV10 in our DFT code (PAW, 480 eV, dipole correction) relaxed up to 6 Å on each side of the interface, and the same atoms of each slab alone, for up to three pairs of endings. The values are those of the pair with the highest work of separation less the cost of its two cuts, which is the potential's less what the bare slabs gain in DFT. That pair's bare substrate is then looked up in a table, made once beforehand, of the slabs that this library's calculations relaxed for the same cut of that face. The lowest in the same cell and on the same k-mesh is taken, unless one on another mesh, or in a smaller cell that tiles this one, is clearly lower. Any with more paired anions is passed over. The table's slab is run as it stands, in this cell and on this k-mesh, and here it's 0.68 J/m² lower than the search's own. So the work of separation, the substrate's bare levels and the dipole are that slab's. The bare film is the search's own, and may not be its lowest. The field that carries the joined cell's band edges to the interface is still fitted with the search's own slab. Band edges are those of the unstrained bulk crystals in HSE06, plus any spin–orbit shift, lined up by the atoms' potentials in each slab's middle, and followed to the interface along any field there.", "check_against_measurements": {"summary": "The barriers were compared with published measurements on 249 pairs, whatever face was measured and with a pair's two barriers related by its measured gap, and were 0.45 eV off for electrons and 0.53 for holes (root mean square), with the largest misses on wide gaps. Their differences between two substrates under one metal beat predicting none, though for electrons only narrowly without the gaps of over 5 eV, but those between two metals on one substrate didn't: they were 0.44 eV off against 0.38, though 70% of those measured at 0.2 eV or more had the right sign. The works were compared with those of 62 pairs, mostly from liquid drops on ceramics or glass and then raised by 28% (the median by which the solid metals' calculated surface energies exceed their liquids' measured surface tensions), and were 0.76 J/m² too high on average, most of all on nitrides, SiC and diamond, and their differences were worse than predicting none (1.04 against 0.54 J/m²). The dipole is unchecked. Where two metals' barriers were calculated to differ by 0.65 eV or more, the measured difference was typically a third of that, so a ranking of metals is the calculation's, and may not hold in real contacts. The 25 electron barriers that were calculated at 0.6 eV or less, with 1.5 eV or more for holes, were 0.5 eV too low on average. About a fifth of the library was added after this comparison: most of its magnets, ordered alloys and semimetals, every crystal of over 24 atoms, and those with Pr, Nd or a noble gas. Eleven electron barriers with those metals, seven of them Cr's, were then 0.77 eV off, or 0.43 without Cr on BN, which was 2.2 eV too low. Three more were stopped unfinished.", "properties": {"electron barrier": {"bar": "missed, with an error in a change of substrate of 0.63 eV, against a bar of 0.40 and 1.31 for predicting no change", "least_change_taken_as_resolved": "0.65 eV"}, "hole barrier": {"bar": "missed, with an error in a change of substrate of 0.80 eV, against a bar of 0.40 and 1.71 for predicting no change", "least_change_taken_as_resolved": "0.8 eV"}}, "failed": {"a barrier's change between two metals on one substrate": "an error of 0.44 eV, against a bar of 0.40 and 0.38 for predicting no change", "work of separation": "an error in a change of 1.04 J/m², against a bar of 0.45 and 0.54 for predicting no change"}}, "known_limit": "Against measurements of liquid metals on crystals with a gap, this method's works of separation did worse than predicting no change. They are those of ideal, clean faces, and can be many times the measured ones, above all on diamond, SiC and nitrides.", "warnings": ["Nothing tests how far the two crystals would react in time, or whether this interface could be grown. Other faces, endings or oxygen contents can give very different values."], "caution": "Some of these results are doubtful; see the notes after them.", "substrate": {"formula": "SiO2", "space_group": "P3_221", "lattice_lengths_A": [4.874, 4.874, 5.383], "face": "(10-10)", "cells_in_the_ending": 1, "outer_planes_before_relaxing": "O, SiO at 0.7 Å, SiO at 1.2 Å, O at 1.9 Å", "on_the_relaxed_bare_face": "each element's outermost atom lies at a depth of 0.0 Å for O and 0.6 Å for Si", "hse06_gap_eV": 7.86, "r2scan_rvv10_gap_without_spin_orbit_coupling_eV": 6.59, "spin_orbit_coupling_included": false, "bare_ionisation_energy_eV": 9.02, "bare_electron_affinity_eV": 1.15}, "film": {"formula": "NbIr3", "space_group": "Pm-3m", "lattice_lengths_A": [3.888, 3.888, 3.888], "face": "(111)", "cells_in_the_ending": 1, "outer_planes_before_relaxing": "NbIr₃, NbIr₃ at 2.2 Å", "on_the_relaxed_bare_face": "each element's outermost atom lies at a depth of 0.0 Å for Nb and 0.0 Å for Ir", "note": "The lattice lengths are the unstrained crystal's, and the bare levels the strained film's.", "bare_work_function_eV": 5.33}, "fit": "2 cells of NbIr₃(111) on 2 of SiO₂(10-10), with [10-1] along [0001], in 52.5 Å² and 138 atoms; the film is strained by +2.4% and −2.1% in the plane and +0.1% along its normal", "values": {"electron_barrier_eV": 3.75, "hole_barrier_eV": 4.12, "work_of_separation_J_per_m2": 2.42, "shortest_distance_across_A": 1.93, "interface_dipole_eV": 0.42}, "standard_errors": {}, "definitions": {"electron_barrier_eV": "The substrate's conduction edge less the Fermi level.", "hole_barrier_eV": "The Fermi level less the substrate's valence edge.", "work_of_separation_J_per_m2": "The energy to part the interface into two relaxed slabs, with the film still strained.", "shortest_distance_across_A": "The shortest distance between an atom of the substrate and one of the film.", "interface_dipole_eV": "How far joining raises the film's levels against the substrate's, from where a common vacuum level puts them."}, "search": ["the learned potential PET-MAD, with D3's dispersion, relaxed 32 placings of 2 pairs of endings, and has a work of separation of 2.94 J/m² for this one, against its own bare slabs", "SiO₂ ends, before relaxing and in one cell of its face, in O, SiO at 0.7 Å, SiO at 1.2 Å, O at 1.9 Å", "NbIr₃ ends, before relaxing and in one cell of its face, in NbIr₃, NbIr₃ at 2.2 Å"], "other_endings": ["with SiO₂ ending in O, Si at 0.6 Å, O at 1.1 Å, O at 1.7 Å, the search's own cells rank 0.47 J/m² behind in the same DFT, and that pair was taken no further"], "bonding": "shortest distance across 1.93 Å (Nb–O, the film's atom first); contacts within 1.17 times their covalent radii and 0.7 Å of both atoms' shortest: Nb–O 5.7 per nm² at 1.93–2.28 Å, Ir–O 3.8 per nm² at 2.15–2.26 Å, Ir–Si 3.8 per nm² at 2.33–2.35 Å", "structure": {"cell_A": [[0.0, 5.383, 0.0], [-9.748, 0.0, 0.0], [0.0, 0.0, 48.0]], "symbols": "O Si O O O Si Si O O O Si O O O Si Si O O O Si O O O Si Si O O O Si O O O Si Si O O O Si O O O Si Si O O O Si O O O Si Si O O O Si O O O Si Si O O O Si O O O Si Si O O O Si O O O Si Si O O O Si O O O Si Si O O Nb Ir Ir Ir Nb Ir Ir Ir Nb Ir Ir Ir Nb Ir Ir Ir Nb Ir Ir Ir Nb Ir Ir Ir Nb Ir Ir Ir Nb Ir Ir Ir Nb Ir Ir Ir Nb Ir Ir Ir Nb Ir Ir Ir Nb Ir Ir Ir", "substrate_atoms": 90, "positions_from_the_learned_potential_A": [[-0.4, 4.51, 7.06], [-4.91, 3.75, 8.32], [-0.74, 2.42, 8.86], [-3.8, 4.2, 9.41], [-2.75, 1.18, 10.0], [-1.28, 1.79, 10.25], [-3.71, 5.38, 10.52], [-0.32, 0.6, 10.75], [-1.31, 2.97, 11.35], [-3.18, 4.76, 11.91], [-2.26, 3.58, 12.51], [-3.2, 2.4, 13.07], [-1.33, 4.19, 13.67], [-0.35, 1.19, 14.24], [-3.74, 1.79, 14.47], [-1.31, 0.0, 14.77], [-2.78, 0.6, 14.99], [-3.77, 2.98, 15.56], [-0.76, 4.78, 16.16], [-4.7, 3.59, 16.73], [-0.76, 2.4, 17.3], [-3.77, 4.19, 17.9], [-2.78, 1.19, 18.46], [-1.31, 1.79, 18.69], [-3.74, 0.0, 18.99], [-0.35, 0.6, 19.22], [-1.33, 2.98, 19.78], [-3.2, 4.78, 20.38], [-2.26, 3.59, 20.95], [-3.2, 2.4, 21.52], [-1.33, 4.19, 22.12], [-0.35, 1.19, 22.68], [-3.74, 1.79, 22.91], [-1.3, 0.0, 23.2], [-2.78, 0.61, 23.43], [-3.76, 2.99, 24.0], [-0.74, 4.82, 24.61], [-4.8, 3.51, 25.12], [-0.97, 2.47, 25.72], [-3.99, 3.95, 26.45], [-3.01, 0.92, 26.56], [-1.6, 1.6, 26.88], [-3.92, 5.23, 27.46], [-0.56, 0.46, 27.47], [-1.8, 2.37, 28.32], [-5.28, 4.51, 7.06], [-0.03, 3.75, 8.32], [-5.61, 2.42, 8.86], [-8.67, 4.2, 9.41], [-7.62, 1.18, 10.0], [-6.15, 1.79, 10.25], [-8.59, 5.38, 10.52], [-5.19, 0.6, 10.75], [-6.19, 2.97, 11.35], [-8.05, 4.76, 11.91], [-7.13, 3.58, 12.51], [-8.07, 2.4, 13.07], [-6.2, 4.19, 13.67], [-5.22, 1.19, 14.24], [-8.62, 1.79, 14.47], [-6.18, 0.0, 14.77], [-7.66, 0.6, 14.99], [-8.64, 2.98, 15.56], [-5.64, 4.78, 16.16], [-9.57, 3.59, 16.73], [-5.64, 2.4, 17.3], [-8.64, 4.19, 17.9], [-7.66, 1.19, 18.46], [-6.18, 1.79, 18.69], [-8.62, 0.0, 18.99], [-5.22, 0.6, 19.22], [-6.2, 2.98, 19.78], [-8.07, 4.78, 20.38], [-7.14, 3.59, 20.95], [-8.07, 2.4, 21.52], [-6.2, 4.19, 22.12], [-5.22, 1.19, 22.68], [-8.62, 1.79, 22.91], [-6.18, 0.01, 23.2], [-7.66, 0.6, 23.43], [-8.7, 2.94, 24.06], [-5.64, 4.78, 24.6], [-9.64, 3.58, 25.2], [-5.82, 2.28, 25.43], [-8.72, 4.08, 26.43], [-7.87, 1.17, 26.77], [-6.38, 1.78, 26.85], [-8.68, 5.32, 27.51], [-5.45, 0.58, 27.48], [-6.25, 3.08, 27.82], [-4.1, 0.84, 40.94], [-1.67, 2.21, 40.92], [-4.04, 3.53, 40.93], [-1.67, 4.86, 40.92], [-2.49, 3.54, 38.8], [-4.93, 2.19, 38.75], [-2.51, 0.84, 38.75], [-4.93, 4.88, 38.75], [-5.77, 3.54, 36.5], [-3.33, 4.88, 36.5], [-5.77, 0.84, 36.5], [-3.33, 2.19, 36.49], [-4.17, 0.84, 34.27], [-1.72, 2.19, 34.26], [-4.18, 3.53, 34.26], [-1.73, 4.89, 34.28], [-2.56, 3.53, 32.04], [-4.99, 2.2, 31.97], [-2.54, 0.82, 32.01], [-4.98, 4.88, 32.03], [-5.89, 3.49, 29.66], [-3.42, 4.93, 29.73], [-0.99, 3.56, 29.89], [-3.4, 2.26, 29.89], [-8.98, 3.53, 40.94], [-6.55, 4.9, 40.92], [-8.91, 0.84, 40.93], [-6.54, 2.16, 40.92], [-7.36, 0.85, 38.8], [-0.06, 4.88, 38.75], [-7.38, 3.54, 38.75], [-0.06, 2.19, 38.75], [-0.89, 0.84, 36.5], [-8.21, 2.19, 36.5], [-0.89, 3.54, 36.5], [-8.2, 4.88, 36.49], [-9.03, 3.54, 34.27], [-6.6, 4.87, 34.27], [-9.05, 0.85, 34.27], [-6.6, 2.18, 34.27], [-7.41, 0.85, 31.98], [-0.14, 4.87, 32.02], [-7.41, 3.55, 32.02], [-0.13, 2.17, 32.01], [-0.96, 0.8, 29.67], [-8.29, 2.16, 29.89], [-5.82, 0.8, 29.84], [-8.3, 4.87, 29.78]], "relaxed_positions_A": [[-0.4, 4.51, 7.06], [-4.91, 3.75, 8.32], [-0.74, 2.42, 8.86], [-3.8, 4.2, 9.41], [-2.75, 1.18, 10.0], [-1.28, 1.79, 10.25], [-3.71, 5.38, 10.52], [-0.32, 0.6, 10.75], [-1.31, 2.97, 11.35], [-3.18, 4.76, 11.91], [-2.26, 3.58, 12.51], [-3.2, 2.4, 13.07], [-1.33, 4.19, 13.67], [-0.35, 1.19, 14.24], [-3.74, 1.79, 14.47], [-1.31, 0.0, 14.77], [-2.78, 0.6, 14.99], [-3.77, 2.98, 15.56], [-0.76, 4.78, 16.16], [-4.7, 3.59, 16.73], [-0.76, 2.4, 17.3], [-3.77, 4.19, 17.9], [-2.78, 1.19, 18.46], [-1.31, 1.79, 18.69], [-3.74, 0.0, 18.99], [-0.35, 0.6, 19.22], [-1.33, 2.98, 19.78], [-3.2, 4.78, 20.38], [-2.26, 3.59, 20.95], [-3.2, 2.4, 21.52], [-1.33, 4.19, 22.12], [-0.35, 1.19, 22.68], [-3.74, 1.79, 22.91], [-1.3, 0.0, 23.21], [-2.78, 0.6, 23.43], [-3.76, 2.99, 23.99], [-0.74, 4.82, 24.61], [-4.79, 3.5, 25.13], [-0.98, 2.45, 25.68], [-3.98, 3.91, 26.45], [-2.98, 0.87, 26.52], [-1.61, 1.6, 26.87], [-3.89, 5.21, 27.46], [-0.53, 0.51, 27.48], [-1.85, 2.39, 28.29], [-5.28, 4.51, 7.06], [-0.03, 3.75, 8.32], [-5.61, 2.42, 8.86], [-8.67, 4.2, 9.41], [-7.62, 1.18, 10.0], [-6.15, 1.79, 10.25], [-8.59, 5.38, 10.52], [-5.19, 0.6, 10.75], [-6.19, 2.97, 11.35], [-8.05, 4.76, 11.91], [-7.13, 3.58, 12.51], [-8.07, 2.4, 13.07], [-6.2, 4.19, 13.67], [-5.22, 1.19, 14.24], [-8.62, 1.79, 14.47], [-6.18, 0.0, 14.77], [-7.66, 0.6, 14.99], [-8.64, 2.98, 15.56], [-5.64, 4.78, 16.16], [-9.57, 3.59, 16.73], [-5.64, 2.4, 17.3], [-8.64, 4.19, 17.9], [-7.66, 1.19, 18.46], [-6.18, 1.79, 18.69], [-8.62, 0.0, 18.99], [-5.22, 0.6, 19.22], [-6.2, 2.98, 19.78], [-8.07, 4.78, 20.38], [-7.14, 3.59, 20.95], [-8.07, 2.4, 21.52], [-6.2, 4.19, 22.12], [-5.22, 1.19, 22.68], [-8.62, 1.79, 22.91], [-6.18, 0.0, 23.21], [-7.66, 0.6, 23.42], [-8.69, 2.95, 24.05], [-5.64, 4.78, 24.6], [-9.64, 3.57, 25.2], [-5.83, 2.28, 25.42], [-8.75, 4.05, 26.46], [-7.85, 1.11, 26.73], [-6.36, 1.74, 26.84], [-8.68, 5.3, 27.52], [-5.41, 0.56, 27.45], [-6.28, 3.02, 27.84], [-4.11, 0.86, 40.94], [-1.68, 2.23, 40.92], [-4.05, 3.55, 40.93], [-1.68, 4.87, 40.92], [-2.5, 3.55, 38.8], [-4.94, 2.21, 38.76], [-2.52, 0.86, 38.76], [-4.94, 4.9, 38.76], [-5.78, 3.55, 36.5], [-3.34, 4.9, 36.5], [-5.78, 0.86, 36.5], [-3.34, 2.21, 36.5], [-4.18, 0.86, 34.28], [-1.73, 2.22, 34.26], [-4.19, 3.55, 34.27], [-1.74, 4.91, 34.27], [-2.58, 3.57, 32.02], [-5.02, 2.24, 31.98], [-2.55, 0.85, 32.02], [-5.02, 4.9, 32.04], [-5.91, 3.53, 29.66], [-3.44, 4.96, 29.75], [-1.02, 3.56, 29.89], [-3.43, 2.28, 29.9], [-8.99, 3.55, 40.94], [-6.56, 4.92, 40.92], [-8.92, 0.86, 40.93], [-6.55, 2.18, 40.92], [-7.37, 0.86, 38.8], [-0.07, 4.9, 38.76], [-7.39, 3.55, 38.76], [-0.07, 2.21, 38.76], [-0.9, 0.86, 36.5], [-8.22, 2.21, 36.5], [-0.91, 3.55, 36.5], [-8.22, 4.9, 36.5], [-9.05, 3.56, 34.28], [-6.62, 4.9, 34.27], [-9.07, 0.87, 34.27], [-6.62, 2.21, 34.27], [-7.44, 0.87, 31.98], [-0.17, 4.9, 32.02], [-7.41, 3.58, 32.02], [-0.15, 2.19, 31.99], [-1.02, 0.84, 29.68], [-8.29, 2.2, 29.9], [-5.85, 0.83, 29.87], [-8.32, 4.89, 29.79]], "largest_force_eV_per_A": 0.013}, "notes_on_the_results": {"warnings": ["Alone, the slab of SiO₂ has states deep in its gap, as a face that isn't fully reconstructed does. Its bare levels, the dipole and the work may therefore be far from a real surface's, and so may the line-up where the crystals hardly bond.", "Alone, the slab of SiO₂ has rearranged, moving an atom of O by 2.5 Å. Its bare levels are that slab's, and the work is measured against it.", "The method joins the film to the table's slab again only where under 0.5 J/m² of work is left, so this joined cell is the search's own, and may not be the lowest. A lower one would have a higher work, and could have another line-up and dipole.", "The comparison with measurements had each search's own bare slabs and joined cell, so it doesn't test a work that is found this way."]}, "run_times": ["structure search with the learned potential PET-MAD and D3 (138 atoms): 510 s on 16 vCPUs (AMD EPYC).", "r²SCAN+rVV10 potentials and edges of a bulk crystal in our DFT code (9 atoms): 8 s on 16 vCPUs (AMD EPYC).", "HSE06 band edges of a bulk crystal in our DFT code (9 atoms): 16 s on 16 vCPUs (AMD EPYC).", "r²SCAN+rVV10 relaxation of a slab in our DFT code, 5 runs (48 to 138 atoms): 63 to 606 s each on 16 vCPUs (AMD EPYC, Intel Xeon).", "r²SCAN+rVV10 single point of a slab in our DFT code, 5 runs (48 to 138 atoms): 48 to 371 s each on 16 vCPUs (AMD EPYC, Intel Xeon).", "r²SCAN+rVV10 single point of the table's slab in our DFT code (90 atoms): 75 s on 16 vCPUs (Intel Xeon).", "HSE06 band edges of SiO₂, at listed points and over the zone, in our DFT code (9 atoms): 8 s on 16 vCPUs (AMD EPYC)."]}